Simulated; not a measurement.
{"series": "Adsorption of Hacac on β-Si₃N₄(0001), beyond DFT", "what_changes": "how the surface is ended", "about": "These values are gathered from the members' own records, and the series may have further members that aren't given here. A pair of members is compared in the methods that have both. The methods disagree on it if two put it in opposite orders, each by more than any stated margin, and it's otherwise too close to tell if one is within that margin. Signs are counted likewise. A percentage is null where the mean size is within the margin. Agreement between methods doesn't show that they're right.", "quantities": [{"quantity": "adsorption energy, in eV", "methods_and_checks": ["Plane-wave PAW DFT, with one adsorbate in a periodic slab's cell. A learned potential proposed the poses, r²SCAN+rVV10 relaxed the best, and the other functionals took its lowest structure, which they relaxed again on metals and left as it was elsewhere, so another form may be lower in them. Each value is for the lowest structure found in which the adsorbate stays whole, counted from the clean slab and the free adsorbate, and is negative for binding. A member that reacted in every start, or in effect in its lowest structure, is missing. Reactions weren't searched for and no barrier was calculated, so a member with no remark on a lower product may be only metastable too. Members can also differ in their cell, as each one's coverage shows, and unlike surfaces in their slab's thickness and in how fully they're ended. The methods beyond DFT are single points on r²SCAN+rVV10's structures. The RPA takes the whole slab and PBEsol's orbitals, and rSE adds renormalised single excitations. A CCSD(T)-corrected value is RPA+rSE's on the slab, or failing that r²SCAN+rVV10's, plus CCSD(T)'s difference from it on a capped cluster."], "members": [{"member": "bare β-Si₃N₄(0001)", "note": "0.7 per nm²; O bonded to the surface's Si at 1.70 Å; counted from a metastable form of the clean slab; the search also met a lower product of a reaction, at -7.42 eV in r²SCAN+rVV10; in r²SCAN+rVV10 its class is unchecked against measurements; in CCSD(T) its class is unchecked against measurements", "CCSD(T)-corrected": -3.98, "RPA+rSE": -3.77, "RPA": -3.72, "r²SCAN+rVV10": -3.88, "rev-vdW-DF2": -3.5, "RPBE-D3": -3.12, "HSE06-D3": -4.08, "ωB97M-V": -4.12}, {"member": "β-Si₃N₄(0001) with 6.0 F and 6.0 NH per nm²", "note": "0.7 per nm²; no bond to the surface; in r²SCAN+rVV10 its class is unchecked against measurements; in CCSD(T) its class is unchecked against measurements", "CCSD(T)-corrected": -0.55, "RPA+rSE": -0.58, "RPA": -0.47, "r²SCAN+rVV10": -0.62, "rev-vdW-DF2": -0.49, "RPBE-D3": -0.53, "HSE06-D3": -0.58, "ωB97M-V": -0.66}, {"member": "β-Si₃N₄(0001) with 6.0 NH₂ and 6.0 NH per nm²", "note": "0.7 per nm²; no bond to the surface; the search also met a lower product of a reaction, at -0.57 eV in r²SCAN+rVV10; in r²SCAN+rVV10 its class is unchecked against measurements; in CCSD(T) its class is unchecked against measurements", "CCSD(T)-corrected": -0.47, "RPA+rSE": -0.49, "RPA": -0.39, "r²SCAN+rVV10": -0.54, "rev-vdW-DF2": -0.46, "RPBE-D3": -0.54, "HSE06-D3": -0.54, "ωB97M-V": -0.57}, {"member": "β-Si₃N₄(0001) with 6.0 OH and 6.0 NH per nm²", "note": "0.7 per nm²; hydrogen-bonded; counted from a metastable form of the clean slab; in r²SCAN+rVV10 its class is unchecked against measurements; in CCSD(T) its class is unchecked against measurements", "CCSD(T)-corrected": -0.69, "RPA+rSE": -0.74, "RPA": -0.62, "r²SCAN+rVV10": -0.8, "rev-vdW-DF2": -0.71, "RPBE-D3": -0.67, "HSE06-D3": -0.79, "ωB97M-V": -0.81}], "agreement": {"margin": 0.05, "all methods": {"on_each_member's_sign": {"agree": 4, "disagree": 0}, "on_each_pair's_order": {"agree": 5, "disagree": 0, "too_close_to_tell": 1}}, "RPA+rSE against CCSD(T)-corrected": {"on_each_member's_sign": {"agree": 4, "disagree": 0}, "on_each_pair's_order": {"agree": 6, "disagree": 0}, "mean_difference": 0.0275, "mean_absolute_difference_as_percent_of_the_mean_size": 5.4, "mean_absolute_difference_in_changes_between_members_as_percent_of_their_mean_size": 7.4}, "RPA against CCSD(T)-corrected": {"on_each_member's_sign": {"agree": 4, "disagree": 0}, "on_each_pair's_order": {"agree": 6, "disagree": 0}, "mean_difference": 0.122, "mean_absolute_difference_as_percent_of_the_mean_size": 8.6, "mean_absolute_difference_in_changes_between_members_as_percent_of_their_mean_size": 5.3}, "r²SCAN+rVV10 against CCSD(T)-corrected": {"on_each_member's_sign": {"agree": 4, "disagree": 0}, "on_each_pair's_order": {"agree": 6, "disagree": 0}, "mean_difference": -0.0375, "mean_absolute_difference_as_percent_of_the_mean_size": 6.2, "mean_absolute_difference_in_changes_between_members_as_percent_of_their_mean_size": 5.9}, "rev-vdW-DF2 against CCSD(T)-corrected": {"on_each_member's_sign": {"agree": 4, "disagree": 0}, "on_each_pair's_order": {"agree": 5, "disagree": 0, "too_close_to_tell": 1}, "mean_difference": 0.133, "mean_absolute_difference_as_percent_of_the_mean_size": 10.0, "mean_absolute_difference_in_changes_between_members_as_percent_of_their_mean_size": 14.5}, "RPBE-D3 against CCSD(T)-corrected": {"on_each_member's_sign": {"agree": 4, "disagree": 0}, "on_each_pair's_order": {"agree": 5, "disagree": 0, "too_close_to_tell": 1}, "mean_difference": 0.207, "mean_absolute_difference_as_percent_of_the_mean_size": 17.0, "mean_absolute_difference_in_changes_between_members_as_percent_of_their_mean_size": 26.1}, "HSE06-D3 against CCSD(T)-corrected": {"on_each_member's_sign": {"agree": 4, "disagree": 0}, "on_each_pair's_order": {"agree": 5, "disagree": 0, "too_close_to_tell": 1}, "mean_difference": -0.075, "mean_absolute_difference_as_percent_of_the_mean_size": 5.3, "mean_absolute_difference_in_changes_between_members_as_percent_of_their_mean_size": 2.2}, "ωB97M-V against CCSD(T)-corrected": {"on_each_member's_sign": {"agree": 4, "disagree": 0}, "on_each_pair's_order": {"agree": 6, "disagree": 0}, "mean_difference": -0.118, "mean_absolute_difference_as_percent_of_the_mean_size": 8.3, "mean_absolute_difference_in_changes_between_members_as_percent_of_their_mean_size": 1.2}}}]}